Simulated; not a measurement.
{"formula": "RaAc2PtO5", "space_group": "P4/mbm", "property": "effective masses", "method": {"name": "r²SCAN without spin–orbit coupling or phonons, as the bare bands' conductivity masses, averaged over each edge's carriers at 300 K", "program": "The DFT code and BoltzTraP2 26.3.1", "known_error": "We have no test on the edges of a gap that may lie between d levels, whose masses depend strongly on the functional."}, "notes": ["A carrier's mass is the harmonic mean over directions.", "The distance to the next band is the least at one k-point, among the states within 0.1 eV of the edge.", "Spin–orbit coupling on its heavy atoms can change the masses markedly.", "The remaining notes are on the crystal's structure and ground state.", "Nearly all the compounds of Ra from which the hull is built are copies of like elements' compounds, so a missing competing phase is likelier than usual.", "In our tests on compounds of Rh, Ir, Pd, Pt or Au with oxygen or a halogen, the gap in r²SCAN was typically 30 to 50% narrower than HSE06's, which may itself be too wide.", "With spin–orbit coupling a gap in r²SCAN is usually too narrow, so it needn't be nearer the real one than the gap without."], "values": {"electron_mass_mₑ": 0.76, "electron_masses_by_direction_mₑ": {"in the ab plane": 0.64, "along c": 1.2}, "electron_density_of_states_mass_mₑ": 1.2, "effective_density_of_conduction_states_at_300_K_per_cm3": 3.3e+19, "conduction_bottom_at": "M", "distance_to_the_next_conduction_band_eV": 0.0, "hole_mass_mₑ": 2.7, "hole_masses_by_direction_mₑ": {"in the ab plane": 5.0, "along c": 1.4}, "hole_density_of_states_mass_mₑ": 3.3, "effective_density_of_valence_states_at_300_K_per_cm3": 1.5e+20, "valence_top_at": "Z", "distance_to_the_next_valence_band_eV": 0.0}, "structure": {"cell": {"a": 7.162, "c": 6.03}, "sites": [["Ra", "2a", 0, 0, 0], ["Pt", "2d", 0, 0.5, 0], ["Ac", "4h", 0.1752, 0.6752, 0.5], ["O", "2b", 0, 0, 0.5], ["O", "8k", 0.3617, 0.8617, 0.2434]], "relaxed_in": "r²SCAN", "starting_structure": "a guess, made by putting other elements into another crystal's structure, with its cell estimated from like compounds, by learned potentials and a fit to DFT's volumes"}, "ground_state": {"method": "r²SCAN", "program": "dft", "energy_above_hull_meV_per_atom": 0, "magnetic_order": "none"}, "notes_on_the_results": {"notes": ["Two bands meet at the conduction bottom, to within 5 meV."]}, "run_times": {"this_property": ["r²SCAN single point with band energies (18 atoms, 36 k-points, bands at 27 k-points): 26 s on 4 vCPUs (Intel Xeon).", "r²SCAN single point with band energies, 4 runs (18 atoms, 36 k-points): from 35 s (bands at 144 k-points) to 2.1 min (bands at 320 k-points) on 16 vCPUs (Intel Xeon), summing to 4.8 min.", "BoltzTraP2, band interpolation and Boltzmann transport (18 atoms, 8 bands, 342 irreducible k-points): 5 s on 4 vCPUs (AMD EPYC).", "Together these used 78 vCPU-minutes."]}}